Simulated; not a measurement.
{"material": "Cmcm ZrSi₂(021) on R-3m CaCN₂(01-12)", "family": "metals on semiconductors and insulators", "design": {"substrate": "CaCN2", "film": "ZrSi2", "fit": 1}, "method": "One abrupt interface between two stoichiometric slabs in vacuum, at 0 K, with the film strained to the substrate. Indices are on the axes of each space group's standard setting. Each crystal was relaxed beforehand in r²SCAN+rVV10 in VASP. The learned potential PET-MAD ranked its faces and endings, and with D3 chose the arrangement, and but for magnetic metals and some other magnets set the film's thinning and inner displacements and each slab's far face, which DFT holds as they are. r²SCAN+rVV10 in our DFT code (PAW, 480 eV, dipole correction) relaxed up to 6 Å on each side of the interface, and the same atoms of each slab alone, for up to three pairs of endings. The values are those of the pair with the highest work of separation less the cost of its two cuts, which is the potential's less what the bare slabs gain in DFT. Band edges are those of the unstrained bulk crystals in HSE06, plus any spin–orbit shift from r²SCAN in VASP, lined up by the atoms' potentials in each slab's middle, and followed to the interface along any field there.", "check_against_measurements": {"summary": "The barriers were compared with published measurements on 249 pairs, whatever face was measured and with a pair's two barriers related by its measured gap, and were 0.45 eV off for electrons and 0.53 for holes (root mean square), with the largest misses on wide gaps. Their differences between two substrates under one metal beat predicting none, though for electrons only narrowly without the gaps of over 5 eV, but those between two metals on one substrate didn't: they were 0.44 eV off against 0.38, though 70% of those measured at 0.2 eV or more had the right sign. The works were compared with those of 62 pairs, mostly from liquid drops on ceramics or glass and then raised by 28% (the median by which the solid metals' calculated surface energies exceed their liquids' measured surface tensions), and were 0.76 J/m² too high on average, most of all on nitrides, SiC and diamond, and their differences were worse than predicting none (1.04 against 0.54 J/m²). The dipole is unchecked. Where two metals' barriers were calculated to differ by 0.65 eV or more, the measured difference was typically a third of that, so a ranking of metals is the calculation's, and may not hold in real contacts. The 25 electron barriers that were calculated at 0.6 eV or less, with 1.5 eV or more for holes, were 0.5 eV too low on average. About a fifth of the library was added after this comparison: most of its magnets, ordered alloys and semimetals, every crystal of over 24 atoms, and those with Pr, Nd or a noble gas. Eleven electron barriers with those metals, seven of them Cr's, were then 0.77 eV off, or 0.43 without Cr on BN, which was 2.2 eV too low. Three more were stopped unfinished.", "properties": {"electron barrier": {"bar": "missed, with an error in a change of substrate of 0.63 eV, against a bar of 0.40 and 1.31 for predicting no change", "least_change_taken_as_resolved": "0.65 eV"}, "hole barrier": {"bar": "missed, with an error in a change of substrate of 0.80 eV, against a bar of 0.40 and 1.71 for predicting no change", "least_change_taken_as_resolved": "0.8 eV"}}, "failed": {"a barrier's change between two metals on one substrate": "an error of 0.44 eV, against a bar of 0.40 and 0.38 for predicting no change", "work of separation": "an error in a change of 1.04 J/m², against a bar of 0.45 and 0.54 for predicting no change"}}, "known_limit": "Against measurements of liquid metals on crystals with a gap, this method's works of separation did worse than predicting no change. They are those of ideal, clean faces, and can be many times the measured ones, above all on diamond, SiC and nitrides. Our DFT code often warns that a k-mesh, which is shifted off Γ, lacks the crystal's symmetry. For 107 bulk crystals with that warning, the HSE06 gaps were within 0.1 eV of VASP's. Its effect on the slabs is untested.", "warnings": ["Nothing tests how far the two crystals would react in time, or whether this interface could be grown. Other faces, endings or oxygen contents can give very different values."], "substrate": {"formula": "CaCN2", "space_group": "R-3m", "lattice_lengths_A": [3.667, 3.667, 14.834], "face": "(01-12)", "cells_in_the_ending": 1, "outer_planes_before_relaxing": "N, CaC at 0.5 Å, N at 1.0 Å, N at 2.9 Å", "on_the_relaxed_bare_face": "each element's outermost atom lies at a depth of 0.0 Å for N, 0.4 Å for C and 0.4 Å for Ca", "hse06_gap_eV": 4.85, "r2scan_rvv10_gap_without_spin_orbit_coupling_eV": 3.92, "spin_orbit_coupling_included": false, "bare_ionisation_energy_eV": 5.4, "bare_electron_affinity_eV": 0.55}, "film": {"formula": "ZrSi2", "space_group": "Cmcm", "lattice_lengths_A": [3.682, 14.811, 3.664], "face": "(021)", "cells_in_the_ending": 1, "outer_planes_before_relaxing": "Si, Si at 0.3 Å, Zr₂ at 1.2 Å, Si at 2.0 Å", "on_the_relaxed_bare_face": "each element's outermost atom lies at a depth of 0.0 Å for Si and 1.1 Å for Zr", "note": "The lattice lengths are the unstrained crystal's, and the bare levels the strained film's.", "bare_work_function_eV": 4.87}, "fit": "2 cells of ZrSi₂(021) on 3 of CaCN₂(01-12), with [100] along [2-1-10], in 59.2 Å² and 132 atoms; the film is strained by −0.4% and −2.4% in the plane and +0.8% along its normal", "values": {"electron_barrier_eV": 2.62, "hole_barrier_eV": 2.23, "work_of_separation_J_per_m2": 0.68, "shortest_distance_across_A": 1.9, "interface_dipole_eV": 1.7}, "standard_errors": {}, "definitions": {"electron_barrier_eV": "The substrate's conduction edge less the Fermi level.", "hole_barrier_eV": "The Fermi level less the substrate's valence edge.", "work_of_separation_J_per_m2": "The energy to part the interface into two relaxed slabs, with the film still strained.", "shortest_distance_across_A": "The shortest distance between an atom of the substrate and one of the film.", "interface_dipole_eV": "How far joining raises the film's levels against the substrate's, from where a common vacuum level puts them."}, "search": ["the learned potential PET-MAD, with D3's dispersion, relaxed 32 placings, and has a work of separation of 0.85 J/m² for this one", "CaCN₂ ends, before relaxing and in one cell of its face, in N, CaC at 0.5 Å, N at 1.0 Å, N at 2.9 Å", "ZrSi₂ ends, before relaxing and in one cell of its face, in Si, Si at 0.3 Å, Zr₂ at 1.2 Å, Si at 2.0 Å"], "other_endings": [], "bonding": "shortest distance across 1.90 Å (Si–N, the film's atom first); contacts within 1.17 times their covalent radii and 0.7 Å of both atoms' shortest: Si–N 1.7 per nm² at 1.90 Å, Zr–N 1.7 per nm² at 2.52 Å, Si–Ca 5.1 per nm² at 3.07–3.31 Å, Zr–Ca 1.7 per nm² at 3.59 Å", "structure": {"cell_A": [[3.667, 0.0, 0.0], [0.0, 16.137, 0.0], [0.0, 0.0, 46.08]], "symbols": "N Ca C N N Ca C N N Ca C N N Ca C N N Ca C N N Ca C N N Ca C N N Ca C N N Ca C N N Ca C N N Ca C N N Ca C N N Ca C N N Ca C N N Ca C N N Ca C N N Ca C N N Ca C N N Ca C N N Ca C N N Ca C N Si Si Zr Zr Si Si Si Si Zr Zr Si Si Si Si Zr Zr Si Si Si Si Zr Zr Si Si Si Si Zr Zr Si Si Si Si Zr Zr Si Si Si Si Zr Zr Si Si Si Si Zr Zr Si Si", "substrate_atoms": 84, "positions_from_the_learned_potential_A": [[1.84, 1.68, 6.75], [0.0, 3.15, 7.19], [1.84, 0.52, 7.11], [1.84, 4.72, 7.5], [3.67, 2.97, 9.59], [1.84, 4.52, 10.01], [0.0, 1.83, 10.05], [0.0, 0.7, 10.51], [1.83, 4.2, 12.47], [0.0, 0.38, 12.95], [1.83, 3.07, 12.95], [1.83, 1.94, 13.44], [0.0, 0.07, 15.39], [1.83, 1.63, 15.87], [0.0, 4.32, 15.87], [3.67, 3.19, 16.36], [1.83, 1.32, 18.31], [0.0, 2.88, 18.79], [1.83, 0.19, 18.79], [1.83, 4.44, 19.28], [3.66, 2.58, 21.25], [1.83, 4.15, 21.67], [3.66, 1.44, 21.69], [0.0, 0.29, 22.13], [1.83, 3.84, 24.09], [0.0, 0.07, 24.52], [1.83, 2.66, 24.47], [1.84, 1.5, 24.82], [1.84, 7.06, 6.75], [0.0, 8.53, 7.19], [1.84, 5.9, 7.11], [1.84, 10.1, 7.5], [3.67, 8.34, 9.59], [1.84, 9.9, 10.01], [0.0, 7.21, 10.05], [0.0, 6.07, 10.51], [1.83, 9.58, 12.47], [0.0, 5.76, 12.95], [1.83, 8.45, 12.95], [1.83, 7.32, 13.44], [0.0, 5.45, 15.39], [1.83, 7.01, 15.87], [0.0, 9.7, 15.87], [3.67, 8.57, 16.36], [1.83, 6.7, 18.31], [0.0, 8.26, 18.79], [1.83, 5.57, 18.79], [1.83, 9.82, 19.28], [0.0, 8.04, 21.32], [1.84, 9.62, 21.75], [3.67, 6.9, 21.76], [3.66, 5.75, 22.21], [1.84, 9.22, 24.26], [3.66, 5.26, 24.56], [1.83, 8.09, 24.68], [1.83, 6.93, 25.12], [1.84, 12.44, 6.75], [0.0, 13.91, 7.19], [1.84, 11.28, 7.11], [1.84, 15.48, 7.5], [3.67, 13.72, 9.59], [1.84, 15.28, 10.01], [0.0, 12.59, 10.05], [0.0, 11.45, 10.51], [1.83, 14.96, 12.47], [0.0, 11.14, 12.95], [1.83, 13.83, 12.95], [1.83, 12.7, 13.44], [0.0, 10.83, 15.39], [1.83, 12.39, 15.87], [0.0, 15.08, 15.87], [3.67, 13.95, 16.36], [1.83, 12.08, 18.31], [0.0, 13.64, 18.79], [1.83, 10.95, 18.79], [1.83, 15.2, 19.28], [3.67, 13.28, 21.27], [1.83, 14.88, 21.66], [0.0, 12.22, 21.88], [0.0, 11.15, 22.48], [1.83, 14.5, 24.1], [0.0, 10.85, 24.94], [1.83, 13.49, 24.77], [1.83, 12.46, 25.46], [3.66, 3.33, 39.33], [0.0, 15.73, 38.86], [1.83, 5.06, 38.26], [1.83, 1.6, 38.09], [1.83, 15.04, 37.38], [3.66, 3.54, 37.0], [3.66, 1.35, 36.08], [1.83, 6.1, 35.66], [1.83, 3.44, 34.98], [1.83, 16.06, 34.71], [3.66, 5.31, 34.03], [3.67, 1.96, 33.7], [3.66, 15.93, 32.73], [1.83, 4.52, 32.39], [1.83, 1.84, 31.71], [3.66, 6.39, 31.48], [0.0, 3.74, 30.78], [3.66, 0.36, 30.37], [1.83, 6.27, 29.49], [1.83, 2.9, 29.05], [1.83, 0.21, 28.37], [3.67, 4.84, 28.2], [0.0, 2.27, 27.54], [3.67, 14.69, 27.14], [1.83, 11.4, 39.33], [1.83, 7.66, 38.86], [3.66, 13.13, 38.26], [3.66, 9.67, 38.09], [3.66, 6.97, 37.38], [1.83, 11.6, 37.0], [1.83, 9.42, 36.08], [0.0, 14.17, 35.66], [3.66, 11.51, 34.98], [3.66, 7.99, 34.71], [1.83, 13.38, 34.03], [1.83, 10.03, 33.7], [1.83, 7.86, 32.73], [0.0, 12.59, 32.39], [3.67, 9.92, 31.69], [1.83, 14.45, 31.42], [1.84, 11.8, 30.68], [1.83, 8.46, 30.38], [3.66, 14.27, 29.4], [3.67, 10.93, 28.98], [3.66, 8.18, 28.44], [1.83, 12.78, 27.86], [1.83, 10.03, 27.61], [1.83, 6.54, 26.95]], "relaxed_positions_A": [[1.84, 1.68, 6.75], [0.0, 3.15, 7.19], [1.84, 0.52, 7.11], [1.84, 4.72, 7.5], [3.67, 2.97, 9.59], [1.84, 4.52, 10.01], [0.0, 1.83, 10.05], [0.0, 0.7, 10.51], [1.83, 4.2, 12.47], [0.0, 0.38, 12.95], [1.83, 3.07, 12.95], [1.83, 1.94, 13.44], [0.0, 0.07, 15.39], [1.83, 1.63, 15.87], [0.0, 4.32, 15.87], [3.67, 3.19, 16.36], [1.83, 1.32, 18.31], [0.0, 2.88, 18.79], [1.83, 0.19, 18.79], [1.83, 4.44, 19.28], [3.67, 2.59, 21.23], [1.83, 4.16, 21.69], [3.67, 1.43, 21.63], [-0.0, 0.27, 22.03], [1.83, 3.92, 24.07], [-0.0, 0.09, 24.48], [1.83, 2.71, 24.32], [1.83, 1.52, 24.53], [1.84, 7.06, 6.75], [0.0, 8.53, 7.19], [1.84, 5.9, 7.11], [1.84, 10.1, 7.5], [3.67, 8.34, 9.59], [1.84, 9.9, 10.01], [0.0, 7.21, 10.05], [0.0, 6.07, 10.51], [1.83, 9.58, 12.47], [0.0, 5.76, 12.95], [1.83, 8.45, 12.95], [1.83, 7.32, 13.44], [0.0, 5.45, 15.39], [1.83, 7.01, 15.87], [0.0, 9.7, 15.87], [3.67, 8.57, 16.36], [1.83, 6.7, 18.31], [0.0, 8.26, 18.79], [1.83, 5.57, 18.79], [1.83, 9.82, 19.28], [-0.0, 8.04, 21.27], [1.83, 9.61, 21.76], [3.67, 6.9, 21.73], [3.67, 5.76, 22.19], [1.83, 9.24, 24.2], [3.67, 5.32, 24.6], [1.83, 8.12, 24.65], [1.83, 6.96, 25.12], [1.84, 12.44, 6.75], [0.0, 13.91, 7.19], [1.84, 11.28, 7.11], [1.84, 15.48, 7.5], [3.67, 13.72, 9.59], [1.84, 15.28, 10.01], [0.0, 12.59, 10.05], [0.0, 11.45, 10.51], [1.83, 14.96, 12.47], [0.0, 11.14, 12.95], [1.83, 13.83, 12.95], [1.83, 12.7, 13.44], [0.0, 10.83, 15.39], [1.83, 12.39, 15.87], [0.0, 15.08, 15.87], [3.67, 13.95, 16.36], [1.83, 12.08, 18.31], [0.0, 13.64, 18.79], [1.83, 10.95, 18.79], [1.83, 15.2, 19.28], [3.67, 13.28, 21.2], [1.83, 14.86, 21.66], [-0.0, 12.21, 21.81], [-0.0, 11.13, 22.41], [1.83, 14.53, 24.05], [-0.0, 10.88, 24.92], [1.83, 13.49, 24.68], [1.83, 12.45, 25.35], [3.66, 3.29, 39.29], [0.0, 15.69, 38.82], [1.83, 5.02, 38.22], [1.83, 1.56, 38.05], [1.83, 14.99, 37.34], [3.66, 3.49, 36.96], [3.66, 1.3, 36.04], [1.84, 6.06, 35.62], [1.83, 3.4, 34.94], [1.83, 16.02, 34.67], [3.66, 5.27, 33.99], [3.67, 1.92, 33.66], [3.67, 15.89, 32.69], [1.83, 4.48, 32.35], [1.83, 1.79, 31.67], [3.67, 6.36, 31.41], [-0.0, 3.67, 30.73], [3.67, 0.33, 30.33], [1.83, 6.22, 29.43], [1.83, 2.82, 28.97], [1.83, 0.12, 28.37], [3.67, 4.78, 28.15], [-0.0, 2.18, 27.46], [3.67, 14.63, 27.1], [1.83, 11.36, 39.29], [1.83, 7.62, 38.82], [3.66, 13.08, 38.22], [3.66, 9.63, 38.05], [3.67, 6.93, 37.34], [1.83, 11.56, 36.96], [1.83, 9.37, 36.04], [0.0, 14.13, 35.62], [3.66, 11.47, 34.94], [3.67, 7.95, 34.67], [1.83, 13.34, 33.99], [1.83, 9.99, 33.66], [1.83, 7.82, 32.69], [0.0, 12.55, 32.35], [3.67, 9.87, 31.64], [1.83, 14.42, 31.37], [1.83, 11.75, 30.65], [1.83, 8.4, 30.34], [3.67, 14.26, 29.37], [3.67, 10.9, 28.93], [3.67, 8.14, 28.41], [1.83, 12.77, 27.85], [1.83, 10.01, 27.53], [1.83, 6.48, 26.96]], "largest_force_eV_per_A": 0.057}, "run_times": ["structure search with the learned potential PET-MAD and D3 (132 atoms): 321 s on 16 vCPUs (AMD EPYC).", "r²SCAN+rVV10 potentials and edges of a bulk crystal in our DFT code (4 atoms): 5 s on 16 vCPUs (AMD EPYC).", "HSE06 band edges of a bulk crystal in our DFT code (4 atoms): 8 s on 16 vCPUs (Intel Xeon).", "r²SCAN+rVV10 relaxation of a slab in our DFT code, 3 runs (48 to 132 atoms): 33 to 407 s each on 16 vCPUs (AMD EPYC).", "r²SCAN+rVV10 single point of a slab in our DFT code, 3 runs (48 to 132 atoms): 23 to 149 s each on 16 vCPUs (AMD EPYC)."]}